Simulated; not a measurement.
{"formula": "Pm2TeS2", "space_group": "P-3m1", "property": "Bader charges", "method": {"name": "r²SCAN+rVV10, with Bader's analysis of the density", "program": "our DFT code", "known_error": "In our tests on ten compounds of lanthanides with 4f in the core, our DFT code's charge on the lanthanide was 0.03 to 0.08 e higher than VASP's, and no other element's differed by more."}, "notes": ["A Bader charge is not an oxidation state: in a salt it's usually smaller, and in an alloy it also counts how the atoms share the space.", "Our own script averages the atoms' charges, and gives any maximum of the density on a bond between two like atoms of a non-metal or metalloid to those atoms.", "The values leave out spin–orbit coupling.", "The remaining notes are on the crystal's structure and ground state.", "Pm is calculated as trivalent, with its 4f electrons held in the core, so their moment and levels are left out. Its PAW file is pslibrary's, regenerated with an added f projector that was set by agreement with VASP.", "The gap in r²SCAN+rVV10 is typically 20 to 30% too narrow, by our tests.", "The ground state's values with spin–orbit coupling are our DFT code's without it, plus the changes that VASP finds in r²SCAN, since our DFT code can't add it with our PAW files that hold 4f electrons in the core."], "values": {"mean_charges_e": {"Pm": 1.91, "Te": -1.26, "S": -1.28}, "mean_basin_volumes_Å3": {"Pm": 19.4, "Te": 43.7, "S": 29.2}}, "structure": {"cell": {"a": 4.592, "c": 7.71}, "sites": [["Pm", "2d", "1/3", "2/3", 0.2665], ["Te", "1a", 0, 0, 0], ["S", "2d", "1/3", "2/3", 0.6351]], "relaxed_in": "r²SCAN+rVV10", "starting_structure": "a guess, made by putting other elements into another crystal's structure, and relaxing or resizing it with learned potentials"}, "ground_state": {"method": "r²SCAN+rVV10", "program": "our DFT code", "energy_above_hull_meV_per_atom": 4, "magnetic_order_without_4f_moments": "none"}, "run_times": {"this_property": ["Our DFT code, r²SCAN+rVV10 single point with Bader charges (5 atoms, 320 k-points): 15 s on 4 vCPUs (Intel Xeon)."]}}